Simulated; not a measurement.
{"material": "F-43m AlSb(110) on I-42d CuInTe₂(110)", "family": "junctions of semiconductors and insulators", "design": {"substrate": "CuInTe2", "film": "AlSb", "fit": 1}, "method": "One abrupt interface between two stoichiometric slabs in vacuum, at 0 K, with the film strained to the substrate. Indices are on the axes of each space group's standard setting. Each crystal was relaxed beforehand in r²SCAN+rVV10 in VASP. The learned potential PET-MAD ranked its faces and endings, and with D3 chose the arrangement, and but for magnetic metals and some other magnets set the film's thinning and inner displacements and each slab's far face, which DFT holds as they are. r²SCAN+rVV10 in our DFT code (PAW, 480 eV, dipole correction) relaxed up to 6 Å on each side of the interface, and the same atoms of each slab alone, for up to three pairs of endings. The values are those of the pair with the highest work of separation less the cost of its two cuts, which is the potential's less what the bare slabs gain in DFT. Band edges are those of the unstrained bulk crystals in HSE06, plus any spin–orbit shift from r²SCAN in VASP, lined up by the atoms' potentials in each slab's middle, and followed to the interface along any field there.", "check_against_measurements": {"summary": "The valence offsets were compared with published measurements on 103 pairs, whatever face was measured, and the conduction offsets on 40, many of them derived from measured gaps. They were 0.91 and 0.93 eV off (root mean square). Half of the valence offsets were within 0.38 eV, but 19 missed by over 1 eV, and the worst by 3.9 eV. Sorted afterwards, those with a face that is said to be made neutral by a partly filled plane, or with a warning of a field, did no better than predicting no change, and those with a gap of over 6 eV were about 1.2 eV off. The work and the dipole are unchecked. About a fifth of the library was added after this comparison: most of its magnets, ordered alloys and semimetals, every crystal of over 24 atoms, and those with Pr, Nd or a noble gas.", "properties": {"valence offset": {"bar": "missed, with a mean error in a change of 0.92 eV, against a bar of 0.35 and 1.76 for predicting no change", "least_change_taken_as_resolved": "0.95 eV"}, "conduction offset": {"bar": "missed, with a mean error in a change of 0.70 eV, against a bar of 0.35 and 1.42 for predicting no change", "least_change_taken_as_resolved": "0.95 eV"}}}, "known_limit": "Our DFT code often warns that a k-mesh, which is shifted off Γ, lacks the crystal's symmetry. For 107 bulk crystals with that warning, the HSE06 gaps were within 0.1 eV of VASP's. Its effect on the slabs is untested.", "warnings": ["Nothing tests how far the two crystals would react in time, or whether this interface could be grown. Other faces, endings or oxygen contents can give very different values."], "substrate": {"formula": "CuInTe2", "space_group": "I-42d", "lattice_lengths_A": [6.209, 6.209, 12.407], "face": "(110)", "cells_in_the_ending": 1, "outer_planes_before_relaxing": "CuInTe, Te at 0.3 Å, CuInTe at 2.3 Å, Te at 2.5 Å", "on_the_relaxed_bare_face": "each element's outermost atom lies at a depth of 0.0 Å for Te, 0.9 Å for Cu and 0.9 Å for In", "hse06_gap_eV": 0.83, "r2scan_rvv10_gap_without_spin_orbit_coupling_eV": 0.46, "spin_orbit_coupling_included": true, "bare_ionisation_energy_eV": 5.0, "bare_electron_affinity_eV": 4.17}, "film": {"formula": "AlSb", "space_group": "F-43m", "lattice_lengths_A": [6.165, 6.165, 6.165], "face": "(110)", "cells_in_the_ending": 1, "outer_planes_before_relaxing": "AlSb, AlSb at 2.2 Å", "on_the_relaxed_bare_face": "each element's outermost atom lies at a depth of 0.0 Å for Sb and 0.8 Å for Al", "note": "The lattice lengths are the unstrained crystal's, and the bare levels the strained film's.", "hse06_gap_eV": 1.55, "r2scan_rvv10_gap_without_spin_orbit_coupling_eV": 1.45, "spin_orbit_coupling_included": true, "bare_ionisation_energy_eV": 5.1, "bare_electron_affinity_eV": 3.55}, "fit": "2 cells of AlSb(110) on 1 of CuInTe₂(110), with [1-1-2] along [1-11], in 54.5 Å² and 88 atoms; the film is strained by +0.7% and +0.6% in the plane and −0.3% along its normal", "values": {"valence_offset_eV": -0.06, "conduction_offset_eV": 0.67, "work_of_separation_J_per_m2": 1.2, "shortest_distance_across_A": 2.53, "interface_dipole_eV": 0.04, "alignment": "between types I and II, as the two valence edges are nearly level"}, "standard_errors": {}, "definitions": {"valence_offset_eV": "The film's valence edge less the substrate's.", "conduction_offset_eV": "The film's conduction edge less the substrate's.", "work_of_separation_J_per_m2": "The energy to part the interface into two relaxed slabs, with the film still strained.", "shortest_distance_across_A": "The shortest distance between an atom of the substrate and one of the film.", "interface_dipole_eV": "How far joining raises the film's levels against the substrate's, from where a common vacuum level puts them."}, "search": ["the learned potential PET-MAD, with D3's dispersion, relaxed 32 placings, and has a work of separation of 1.22 J/m² for this one", "CuInTe₂ ends, before relaxing and in one cell of its face, in CuInTe, Te at 0.3 Å, CuInTe at 2.3 Å, Te at 2.5 Å", "AlSb ends, before relaxing and in one cell of its face, in AlSb, AlSb at 2.2 Å"], "other_endings": [], "bonding": "shortest distance across 2.53 Å (Sb–Cu, the film's atom first); contacts within 1.17 times their covalent radii and 0.7 Å of both atoms' shortest: Sb–Cu 1.8 per nm² at 2.53 Å, Al–Te 3.7 per nm² at 2.66–2.69 Å, Sb–In 1.8 per nm² at 2.79 Å", "structure": {"cell_A": [[7.6, 0.0, 0.0], [-2.527, 7.167, 0.0], [0.0, 0.0, 60.48]], "symbols": "Te Cu In Te Te Cu In Te Te Cu In Te Te Cu In Te Te Cu In Te Te Cu In Te Te Cu In Te Te Cu In Te Te Cu In Te Te Cu In Te Te Cu In Te Al Sb Al Sb Al Sb Al Sb Al Sb Al Sb Al Sb Al Sb Al Sb Al Sb Al Sb Al Sb Al Sb Al Sb Al Sb Al Sb Al Sb Al Sb Al Sb Al Sb Al Sb Al Sb", "substrate_atoms": 44, "positions_from_the_learned_potential_A": [[-0.02, 2.8, 7.23], [2.16, 3.86, 8.03], [7.07, 0.18, 8.05], [2.29, 6.18, 7.11], [3.76, 2.51, 9.44], [1.48, 7.07, 9.38], [-1.27, 3.65, 9.57], [-1.06, 6.42, 9.74], [2.63, 6.36, 11.59], [-2.52, 7.16, 11.73], [2.54, 3.55, 11.75], [-0.08, 2.56, 11.9], [-1.35, 6.15, 13.79], [6.34, 3.58, 13.94], [3.8, 0.0, 13.94], [3.89, 2.81, 14.09], [0.09, 2.81, 15.99], [2.54, 3.58, 16.14], [7.6, 0.0, 16.14], [2.45, 6.15, 16.29], [3.72, 2.56, 18.18], [3.8, 0.0, 18.33], [6.34, 3.58, 18.33], [-1.17, 6.39, 18.48], [2.63, 6.39, 20.38], [7.6, 0.0, 20.53], [2.54, 3.58, 20.53], [-0.08, 2.56, 20.68], [-1.35, 6.15, 22.57], [6.34, 3.58, 22.72], [3.8, 0.0, 22.72], [3.89, 2.81, 22.87], [0.09, 2.81, 24.77], [2.54, 3.6, 24.91], [5.06, 7.17, 24.9], [2.45, 6.16, 25.07], [3.71, 2.57, 26.94], [3.8, 0.0, 27.13], [6.31, 3.61, 27.07], [-1.18, 6.41, 27.24], [2.59, 6.39, 29.2], [5.06, 7.07, 29.32], [2.67, 3.58, 29.37], [0.01, 2.5, 29.34], [3.54, 0.15, 52.58], [-1.28, 6.25, 53.37], [-2.38, 7.03, 51.05], [0.16, 2.55, 50.93], [1.39, 7.06, 48.78], [-1.14, 6.17, 48.81], [-2.4, 7.05, 46.62], [0.14, 2.57, 46.62], [1.4, 7.05, 44.45], [-1.13, 6.15, 44.45], [-2.4, 7.05, 42.28], [0.14, 2.57, 42.28], [1.4, 7.05, 40.11], [-1.13, 6.15, 40.11], [-2.4, 7.05, 37.93], [0.14, 2.57, 37.93], [1.4, 7.05, 35.76], [-1.12, 6.15, 35.76], [-2.36, 7.02, 33.56], [0.16, 2.55, 33.61], [1.32, 7.01, 31.46], [-1.21, 6.22, 31.32], [6.07, 3.73, 52.58], [3.78, 2.67, 53.37], [2.69, 3.45, 51.05], [2.69, 6.13, 50.93], [-1.15, 3.48, 48.78], [3.92, 2.58, 48.81], [2.66, 3.47, 46.62], [2.67, 6.15, 46.62], [-1.13, 3.47, 44.45], [3.94, 2.57, 44.45], [2.66, 3.47, 42.28], [2.67, 6.15, 42.28], [-1.13, 3.47, 40.11], [3.94, 2.57, 40.11], [2.66, 3.47, 37.93], [2.67, 6.15, 37.93], [-1.13, 3.47, 35.77], [3.96, 2.56, 35.79], [2.66, 3.49, 33.66], [2.69, 6.15, 33.59], [-1.14, 3.59, 31.53], [4.0, 2.52, 31.58]], "relaxed_positions_A": [[-0.02, 2.8, 7.23], [2.16, 3.86, 8.03], [7.07, 0.18, 8.05], [2.29, 6.18, 7.11], [3.76, 2.51, 9.44], [1.48, 7.07, 9.38], [-1.27, 3.65, 9.57], [-1.06, 6.42, 9.74], [2.63, 6.36, 11.59], [-2.52, 7.16, 11.73], [2.54, 3.55, 11.75], [-0.08, 2.56, 11.9], [-1.35, 6.15, 13.79], [6.34, 3.58, 13.94], [3.8, 0.0, 13.94], [3.89, 2.81, 14.09], [0.09, 2.81, 15.99], [2.54, 3.58, 16.14], [7.6, 0.0, 16.14], [2.45, 6.15, 16.29], [3.72, 2.56, 18.18], [3.8, 0.0, 18.33], [6.34, 3.58, 18.33], [-1.17, 6.39, 18.48], [2.63, 6.39, 20.38], [7.6, 0.0, 20.53], [2.54, 3.58, 20.53], [-0.08, 2.56, 20.68], [-1.35, 6.15, 22.57], [6.34, 3.58, 22.72], [3.8, 0.0, 22.72], [3.89, 2.81, 22.87], [0.09, 2.81, 24.76], [2.53, 3.6, 24.9], [5.07, 7.16, 24.91], [2.44, 6.17, 25.08], [3.71, 2.57, 26.94], [3.8, 0.0, 27.13], [6.31, 3.61, 27.07], [-1.19, 6.4, 27.25], [2.59, 6.4, 29.2], [5.07, 7.06, 29.34], [2.68, 3.59, 29.35], [0.01, 2.5, 29.35], [3.55, 0.15, 52.59], [-1.27, 6.25, 53.38], [-2.36, 7.03, 51.07], [0.17, 2.55, 50.94], [1.4, 7.06, 48.79], [-1.13, 6.16, 48.83], [-2.39, 7.05, 46.64], [0.15, 2.56, 46.64], [1.41, 7.05, 44.46], [-1.11, 6.15, 44.46], [-2.39, 7.05, 42.29], [0.15, 2.56, 42.29], [1.41, 7.05, 40.12], [-1.11, 6.15, 40.12], [-2.39, 7.05, 37.95], [0.15, 2.56, 37.95], [1.42, 7.04, 35.77], [-1.12, 6.15, 35.78], [-2.35, 7.02, 33.58], [0.16, 2.55, 33.62], [1.33, 7.0, 31.46], [-1.2, 6.22, 31.33], [6.08, 3.73, 52.59], [3.79, 2.66, 53.38], [2.7, 3.45, 51.07], [2.7, 6.13, 50.94], [-1.14, 3.48, 48.79], [3.93, 2.58, 48.83], [2.68, 3.47, 46.64], [2.69, 6.15, 46.64], [-1.12, 3.47, 44.46], [3.95, 2.56, 44.46], [2.68, 3.47, 42.29], [2.69, 6.15, 42.29], [-1.12, 3.47, 40.12], [3.95, 2.56, 40.12], [2.68, 3.47, 37.95], [2.69, 6.15, 37.95], [-1.12, 3.47, 35.78], [3.96, 2.56, 35.8], [2.67, 3.48, 33.66], [2.7, 6.15, 33.6], [-1.14, 3.58, 31.53], [4.0, 2.52, 31.56]], "largest_force_eV_per_A": 0.016}, "run_times": ["structure search with the learned potential PET-MAD and D3 (88 atoms): 188 s on 16 vCPUs (AMD EPYC).", "r²SCAN+rVV10 potentials and edges of a bulk crystal in our DFT code, 2 runs (2 to 8 atoms): 7 to 8 s each on 16 vCPUs (AMD EPYC).", "HSE06 band edges of a bulk crystal in our DFT code, 2 runs (2 to 8 atoms): 14 to 15 s each on 16 vCPUs (AMD EPYC).", "r²SCAN+rVV10 relaxation of a slab in our DFT code, 3 runs (44 to 88 atoms): 37 to 116 s each on 16 vCPUs (AMD EPYC).", "r²SCAN+rVV10 single point of a slab in our DFT code, 3 runs (44 to 88 atoms): 30 to 218 s each on 16 vCPUs (AMD EPYC)."]}